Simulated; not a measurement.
{"what": "One Ar atom of 50 eV hits α-quartz SiO₂(0001) with 9.7 geminal silanols per nm², after adding 2.8 HCl per nm², along the normal, as an ion from a plasma would", "aimed_at": "point 1 of an evenly scattered sequence", "series": "Other records change one of the energy, the projectile, the angle, the aim and the surface.", "method": "Born–Oppenheimer dynamics on r²SCAN forces from plane-wave PAW DFT in VASP, at a cutoff of 400 eV, with the PAW files Si_GW, O_GW_new, H_GW, Cl_h and Ar_GW, the Γ point, Gaussian smearing of 0.08 eV and no dipole correction. Our script moved the atoms by velocity Verlet, with a varying time step. The slab was relaxed in r²SCAN, to forces of 0.04 eV/Å, and starts at rest, with no thermal or zero-point motion. The Ar arrives as a neutral atom with 50 eV far from the surface, and stands for an ion that has been neutralised on its way in. The atoms at the slab's back are on weak springs, with friction and a mass of at least 16 daltons, so that they take up the shock as a deep solid would. Atoms over 4.8 Å to the side of the first contact have a weaker friction, which takes up what would have spread sideways, unless the projectile has touched them or they're off their sites. Spin-polarised states are tried as atoms come loose. They're also tried every 70 steps while a bond is broken. Up to 32 more trials come every four steps while a recoil of B, C, N, O, S, Se, Mo or W that has been torn from its bonds has no moment, or has come back with a high spin (when a lower one is tried), and up to 20 of them every ten steps while a bond is broken and there's no spin. A torn recoil counts as loose. If a trial's state is lower, and the atom or group that gains the moment is loose, that gets the difference back as motion, having been pulled back by too high a state. Otherwise the difference is lost. Whatever comes clear of the slab is taken out of the cell, and its energy is corrected for the rest of its way by calculating it and the slab apart. The run ends 60 fs after the last atom had 1 eV or was on its way out, or at a limit of time or steps. It goes on for up to 510 fs after the hardest collision while a halogen, or a projectile heavier than He, is driven in and most of the energy is potential, since it may then rebound. This one reached its limit at 262 fs, and was continued while something was on its way out, for up to half as long again. If a bond has changed, an atom other than H is over 2 Å from its place, or the slab has gained or lost an atom, it's then relaxed with its back held, which is a sudden quench.", "surface": "The slab was cut from the bulk crystal, with five planes of Si. Its lowest layers are held at the bulk's places, and their cut bonds are capped with OH. Its top was annealed with the learned potential PET-MAD-S 1.6, and r²SCAN+rVV10 then chose among several forms. The modified layer is the lowest of 5,634 structures that a search on learned potentials tried, of which r²SCAN+rVV10 in our DFT code relaxed and ranked the best. It needn't be the form that a plasma leaves. The cell is Si₃₅Cl₄O₈₄H₃₂, over 144 Å², and 11.6 Å thick. Here only 49 atoms count as its back, and the rest are free. Before the impact, as judged by distance, 0 of the cell's 4 Cl atoms are already bonded to the host, and these molecules or ions lie loose on it: 4 HCl.", "known_errors": "This is one trajectory, and no yield or mean. The first collision changes smoothly with the aim and the energy, but what leaves and what damage stays can change wholly with a shift of a few tenths of an Å, as a real surface's vibrations would bring. The surface is undamaged, where one under a plasma is soon disordered. The electrons stay in their ground state, so an ion's neutralisation energy and any heating of the electrons are left out. Along the part of its path that lies no more than 1 Å outside the slab, Lindhard and Scharff's formula puts the projectile's loss to them at 2.4 eV (5% of its energy), which is only a rough guide for so slow an atom, and ignores the slab's gap, which should lessen it. The usual cells' sizes and frictions were tested with the learned potential NEP89 and a ZBL repulsion, on 780 impacts of Ar at 25 to 75 eV on 13 surfaces, against cells of about 800 to 1,500 atoms, which for the amorphous ones were wider but no deeper. The projectile's fate was the same in 97%, and the energy that it kept differed by a mean 0.4% of the impact's. Where either cell lost an atom off its top, both lost as many in about 70%. The counts of broken bonds differed by 28% of their mean. This sort of impact hasn't been checked against measurements.", "doubts": ["Some of these results are doubtful; see the notes after them."], "depths": "Depths count down from the host's top, which is the highest atom of its own elements in the slab at rest, outside any loose molecule, and are negative above that. Bonds are judged by distance.", "first_atoms_near_the_line_of_flight_in_r²SCAN": [{"atom": "Cl", "depth_Å": -2.12, "off_the_line_by_Å": 1.88, "bonded_to": "1 H", "its_shortest_bond_Å": 1.32, "Bader_charge_e": -0.43}, {"atom": "H", "depth_Å": -0.64, "off_the_line_by_Å": 0.48, "bonded_to": "1 O", "its_shortest_bond_Å": 0.99, "Bader_charge_e": 0.69}, {"atom": "O", "depth_Å": 0.13, "off_the_line_by_Å": 0.41, "bonded_to": "1 Si and 1 H", "its_shortest_bond_Å": 0.99, "Bader_charge_e": -1.49}, {"atom": "H", "depth_Å": 0.35, "off_the_line_by_Å": 1.49, "bonded_to": "1 O", "its_shortest_bond_Å": 1.01, "Bader_charge_e": 0.74}], "outcome_in_r²SCAN": "The Ar is reflected, and keeps 1.39 eV (2.8% of its energy). Knocked off the top: HCl (loose before the impact) and HCl (loose before the impact). The impact reaches the slab's back, so the slab wasn't relaxed.", "the_trajectory_in_r²SCAN": {"fs": 347, "steps": 542, "the_projectile's_greatest_depth_Å": 1.42, "its_closest_approaches_Å": {"Cl": 2.04, "H": 1.54, "O": 1.49, "Si": 2.49}, "falls_to_a_lower_electronic_state": ["0.07 eV at 53 fs", "0.12 eV at 67 fs"], "what_came_clear": [{"what": "Ar", "through": "the top", "clear_after_fs": 331, "kinetic_energy_far_away_eV": 1.39, "degrees_from_the_normal": 23, "turned_by_degrees": 157, "cost_of_the_rest_of_its_way_when_taken_out_eV": 0.02}, {"what": "HCl (loose before the impact)", "through": "the top", "clear_after_fs": 347, "from_depths_Å": [-2.2, -1.2], "kinetic_energy_far_away_eV": 0.06, "degrees_from_the_normal": 23, "cost_of_the_rest_of_its_way_when_taken_out_eV": 0.02, "kinetic_energy_of_spinning_and_vibrating_then_eV": 0.14}, {"what": "HCl (loose before the impact)", "through": "the top", "clear_after_fs": 347, "from_depths_Å": [-2.1, -1.0], "kinetic_energy_far_away_eV": 1.96, "degrees_from_the_normal": 43, "cost_of_the_rest_of_its_way_when_taken_out_eV": 0.0, "kinetic_energy_of_spinning_and_vibrating_then_eV": 0.03}], "greatest_kinetic_energy_of_one_of_the_slab's_atoms_eV": {"Si": {"in_the_trajectory": 3.68, "from_a_head-on_collision_of_two_free_atoms": 48.48}, "O": {"in_the_trajectory": 17.68, "from_a_head-on_collision_of_two_free_atoms": 40.84}, "H": {"in_the_trajectory": 4.44, "from_a_head-on_collision_of_two_free_atoms": 4.8}, "Cl": {"in_the_trajectory": 2.61, "from_a_head-on_collision_of_two_free_atoms": 49.82}}, "where_the_energy_is_at_the_end_eV": {"the_motion_of_all_that_left": 3.58, "the_motion_of_all_that_stayed": 9.96, "potential_energy": 17.38, "taken_up_by_friction": 19.9, "lost_in_changes_of_electronic_state": 0.19, "lost_by_the_total's_error": -1.0}, "some_steps": {"columns": ["fs", "the projectile's depth, Å", "its kinetic energy, eV", "its nearest atom, Å", "the slab's kinetic energy, eV", "the potential energy, eV"], "rows": [[0.8, -5.31, 50.01, "Cl 3.71", 0.0, -0.01], [5.0, -4.66, 49.95, "Cl 3.17", 0.0, 0.03], [9.2, -4.01, 49.57, "Cl 2.68", 0.0, 0.4], [13.4, -3.37, 48.11, "Cl 2.28", 0.05, 1.8], [17.6, -2.73, 45.41, "Cl 2.06", 0.49, 4.05], [22.0, -2.1, 43.09, "H 1.68", 1.79, 5.03], [26.5, -1.48, 36.44, "H 1.57", 4.43, 9.0], [29.8, -1.09, 25.53, "O 1.50", 9.48, 14.89], [52.6, 0.13, 3.24, "H 1.81", 26.19, 20.45], [130.4, 1.34, 0.4, "O 2.54", 17.12, 29.04], [243.5, -0.77, 1.3, "H 3.10", 16.03, 19.48], [314.6, -2.46, 1.41, "O 3.62", 12.59, 18.4]]}}, "the_hardest_collision": {"about": "The step with the greatest force on the projectile, before anything had left. Its potential energy counts from the slab at rest and the projectile far away, and is a single point in each method on r²SCAN's structures.", "fs": 29.8, "depth_Å": -1.09, "nearest_atom": "O", "distance_Å": 1.5, "r²SCAN_force_eV_per_Å": 35.5, "the_projectile's_kinetic_energy_eV": 25.53, "potential_energy_eV": {"r²SCAN": 14.89, "r²SCAN+rVV10": 14.72, "PBEsol": 14.23, "RPBE": 15.43}, "the_methods'_spread": "1.20 eV, which is 2% of the impact's energy"}, "starting_structure": {"about": "36 atoms at and beneath the first contact, relaxed in r²SCAN. All places are in Cartesian Å, with x and y from the aim, and z from the host's top. The line of flight crosses x = y = 0 at z = 4.12.", "cell": [[6.439, 11.153, 0.0], [-12.878, 0.0, 0.0], [0.0, 0.0, 25.6]], "r²SCAN_gap_on_these_k-points_eV": 6.39, "atoms": ["Cl 2.25 2.14 2.24", "Cl 3.18 -2.93 2.14", "Cl -1.52 -1.11 2.12", "H 1.49 2.31 1.17", "H 2.41 -2.66 1.09", "H -2.28 -0.96 1.04", "H 3.68 2.64 0.68", "H -0.99 4.39 0.65", "H -0.11 -0.47 0.64", "O -0.49 4.73 -0.13", "O 0.39 -0.11 -0.13", "O -4.50 1.38 -0.27", "O -3.53 -3.47 -0.31", "O 0.72 2.39 -0.33", "H 0.41 1.43 -0.35", "O 1.60 -2.46 -0.36", "H 1.21 -3.38 -0.42", "O -3.00 -0.86 -0.51", "H -3.39 -1.78 -0.52", "Si 0.21 3.67 -1.16", "Si 1.12 -1.14 -1.17", "Si -3.56 0.47 -1.25", "O -2.26 1.34 -1.66", "O -1.31 -3.44 -1.75", "O 2.42 -0.39 -1.77", "O 1.50 4.42 -1.78", "O -0.80 3.34 -2.39", "O 3.86 1.68 -2.39", "O 0.13 -1.42 -2.42", "Si -1.80 2.21 -2.95", "Si 2.83 0.59 -2.99", "Si -0.87 -2.54 -3.01", "O 1.52 1.31 -3.61", "O -2.20 -1.87 -3.65", "O -1.04 1.30 -4.05", "Si 0.40 1.10 -4.77"]}, "notes_on_the_results": {"doubts": ["The total energy rose by up to 1.00 eV (2% of the impact's energy).", "The run reached its limit of steps at 262 fs, and was stopped at 347, so more might yet have happened."]}, "run_times": ["r²SCAN relaxation in VASP (155 atoms): 2,540 s on 32 vCPUs (Intel Xeon).", "single points of a free atom or molecule in VASP, in several spin states (r²SCAN), 3 runs (1 to 2 atoms): 32 to 84 s each on 16 vCPUs (AMD EPYC).", "a leg of a r²SCAN trajectory in VASP, 7 runs (156 atoms): 3,356 to 8,388 s each on 32 vCPUs (AMD EPYC, Intel Xeon).", "single points in VASP (r²SCAN, r²SCAN+rVV10, PBEsol, RPBE), 2 runs (155 to 156 atoms): 315 to 485 s each on 32 vCPUs (Intel Xeon).", "single points of a free atom or molecule in VASP, in several spin states (r²SCAN, r²SCAN+rVV10, PBEsol, RPBE) (1 atoms): 54 s on 16 vCPUs (AMD EPYC).", "r²SCAN single point in VASP, with Bader's charges by critic2 (155 atoms): 207 s on 32 vCPUs (AMD EPYC)."]}